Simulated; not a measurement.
{"formula": "BaAu2GeS4", "space_group": "C222_1", "property": "lattice thermal conductivity", "of": {"temperature_K": 300}, "method": {"name": "the phonons' Boltzmann equation with three-phonon, four-phonon and isotope scattering, and wave-like tunnelling between branches, on forces from r²SCAN", "program": "The DFT code, phono3py 4.13 and FourPhonon 1.3, with our own scripts for the force constants", "known_error": "In our test of r²SCAN near 300 K on 44 crystals that are bonded in three dimensions, it lay typically 13% above single crystals' measured values and 50% above polycrystals', and one in ten was off by a factor of 2."}, "notes": ["The crystal is taken as perfectly ordered, and any mixing of its elements on one kind of site, as in a solid solution, would usually lower the conductivity, and greatly if their masses differ widely.", "The conductivity is a mean over directions, for the perfect lattice as it is at 0 K, whether or not that survives to this temperature.", "The force constants were fitted to the forces in 86 randomly displaced supercells, with Born charges found by perturbation theory with r²SCAN.", "The strongest bonds set the cubic forces' share, which says little of a loosely held atom.", "The carriers' medians are weighted by the heat that each mode carries, and that of the free path needn't be the product of the other two. These medians follow whichever modes still carry the heat, so more scattering can raise them.", "The carriers' speed along a direction is only its part that way, and the figures that name no direction are of the mean.", "Branches are counted from the lowest at each wavevector.", "The phonons' mesh has 450 wavevectors, and a listed mode's share of the heat is that of all its equivalent wavevectors together. The modes nearest Γ also stand for the longer waves that the mesh misses, so their shares, and those of the lowest frequencies, depend on the mesh.", "Tunnelling between branches is in the conductivity, and is left out of the shares of the heat and of the medians.", "Wavevectors q are in the reciprocal axes of the conventional cell.", "The values leave out spin–orbit coupling.", "The remaining notes are on the crystal's structure and ground state.", "The gap in r²SCAN is typically 20 to 30% too narrow, by our tests."], "values": {"conductivity_W_per_m_K": 1.0, "conductivity_by_axis_W_per_m_K": {"a": 1.8, "b": 0.66, "c": 0.57}, "isotopically_pure_conductivity_W_per_m_K": 1.0, "conductivity_in_100_nm_grains_W_per_m_K": 0.77, "conductivity_by_axis_within_one_100_nm_grain_W_per_m_K": {"a": 1.4, "b": 0.45, "c": 0.45}, "frequency_below_which_heat_is_carried_in_100_nm_grains_cm-1": {"50%": 35, "90%": 75}, "percent_of_heat_by_the_lowest_three_branches_in_100_nm_grains": 49, "lattice_thermal_diffusivity_mm2_per_s": 0.65, "isochoric_heat_capacity_MJ_per_m3_K": 1.53, "heat_carriers": {"median_free_path_nm": 14, "median_speed_km_per_s": 1.3, "median_lifetime_ps": 12, "percent_of_heat_capacity_that_carries_half_the_heat": 1.1}, "heat_carriers_along_the_best_direction": {"median_speed_km_per_s": 1.1, "median_lifetime_ps": 9.9, "percent_of_heat_capacity_that_carries_half_the_heat": 1.3}, "heat_carriers_along_the_worst_direction": {"median_speed_km_per_s": 0.82, "median_lifetime_ps": 12, "percent_of_heat_capacity_that_carries_half_the_heat": 0.45}, "frequency_below_which_heat_is_carried_cm-1": {"50%": 29, "90%": 71}, "percent_of_heat_by_frequency_cm-1": {"0 to 10": 7, "10 to 20": 22, "20 to 30": 22, "30 to 40": 17, "40 to 50": 8, "50 to 60": 9, "60 to 70": 5, "70 to 80": 5, "80 to 90": 1, "over 90": 4}, "percent_of_heat_by_branch": {"1": 15, "2": 21, "3": 22, "4": 8, "5": 4, "6": 1, "7 to 48": 28}, "modes_that_carry_the_most_heat": [{"branch": 3, "at": "q = (1/9, 0, 0)", "equivalent_wavevectors": 2, "frequency_cm-1": 22, "speed_km_per_s": 3.7, "lifetime_ps": 40, "percent_of_heat": 4.8}, {"branch": 3, "at": "q = (1/9, 1/5, 0)", "equivalent_wavevectors": 4, "frequency_cm-1": 27, "speed_km_per_s": 3.1, "lifetime_ps": 21, "percent_of_heat": 3.2}, {"branch": 3, "at": "q = (0, 1/5, 0)", "equivalent_wavevectors": 2, "frequency_cm-1": 16, "speed_km_per_s": 2.5, "lifetime_ps": 54, "percent_of_heat": 3.1}, {"branch": 2, "at": "q = (0, 1/5, 0)", "equivalent_wavevectors": 2, "frequency_cm-1": 10, "speed_km_per_s": 1.6, "lifetime_ps": 130, "percent_of_heat": 2.9}, {"branch": 4, "at": "q = (1/9, 1/5, 1/5)", "equivalent_wavevectors": 8, "frequency_cm-1": 30, "speed_km_per_s": 2.5, "lifetime_ps": 12, "percent_of_heat": 2.3}, {"branch": 2, "at": "q = (1/9, 1/5, 0)", "equivalent_wavevectors": 4, "frequency_cm-1": 13, "speed_km_per_s": 1.6, "lifetime_ps": 53, "percent_of_heat": 2.1}, {"branch": 3, "at": "q = (1/9, 0, 1/5)", "equivalent_wavevectors": 4, "frequency_cm-1": 27, "speed_km_per_s": 3.1, "lifetime_ps": 13, "percent_of_heat": 2.1}, {"branch": 2, "at": "q = (1/9, 1/5, 1/5)", "equivalent_wavevectors": 8, "frequency_cm-1": 16, "speed_km_per_s": 1.4, "lifetime_ps": 30, "percent_of_heat": 1.7}], "heat_capacity_weighted_anharmonic_linewidth_percent_of_frequency": 3.0, "cubic_forces_at_classical_thermal_displacements_percent_of_harmonic": 19, "four_phonon_percent_of_heat_carrying_phonons_scattering": 12, "tunnelling_percent_of_conductivity": 9}, "structure": {"cell": {"a": 6.471, "b": 11.122, "c": 11.096}, "sites": [["Ba", "4b", 0, 0.2272, 0.25], ["Au", "8c", 0.0207, 0.0925, 0.5932], ["Ge", "4a", 0.4791, 0, 0], ["S", "8c", 0.1806, 0.335, 1], ["S", "8c", 0.2167, 0.4903, 0.3324]], "relaxed_in": "r²SCAN", "starting_structure": "a guess, made by putting other elements into another crystal's structure, and relaxing or resizing it with learned potentials"}, "ground_state": {"method": "r²SCAN", "program": "dft", "energy_above_hull_meV_per_atom": 0, "magnetic_order": "none"}, "notes_on_the_results": {"notes": ["The conductivity would be 14% higher without four-phonon scattering, and unchanged in the relaxation-time approximation.", "Our own correction for the longest sound waves, which phono3py's mesh samples poorly, gives 13% of the conductivity.", "The grains' walls are taken to scatter every phonon. The conductivity in grains includes 0.09 W/(m K) of tunnelling, which was calculated again with the walls' scattering added to the modes' widths. The values by axis within one grain include tunnelling.", "Tunnelling isn't calculated again for the mean values without four-phonon scattering and with one isotope of each element, but is held at 0.09 W/(m K).", "By the fitted force constants, the lowest optical mode at Γ is 27 cm⁻¹, moving the atoms mostly along b, with 67% of its kinetic energy on Au, 15% on S and 11% on Ba; and the lowest mode of the waves that double the cell, at q = (0, 0, 1/2), is 19 cm⁻¹, moving the atoms mostly along b, with 58% of its kinetic energy on Au, 17% on Ba and 16% on S. Under 40 cm⁻¹ the fit can be off by tens of cm⁻¹, and can hide a weak instability. A mode can be low because its atoms are heavy, so these shares needn't show which atom is held most loosely.", "A separate calculation of its harmonic spectrum, by frozen waves, found no imaginary mode at its own wavevectors."]}, "run_times": {"this_property": ["Drawing of randomly displaced supercells: 1 s on 4 vCPUs (Intel Xeon).", "r²SCAN single point, 90 runs: from 10 s (48 atoms, 6 k-points) to 31 s (80 atoms, 6 k-points) on 16 vCPUs (AMD EPYC), summing to 27 min.", "r²SCAN DFPT permittivity and Born charges with their ground state (16 atoms, 48 k-points, further k-points of its own for the field's response): 43 s on 16 vCPUs (AMD EPYC).", "phono3py and FourPhonon, phonon Boltzmann transport with three-phonon scattering and randomly sampled four-phonon processes, after a fit of force constants to given forces (16 atoms, 450 three-phonon q-points): 2.8 min on 16 vCPUs (AMD EPYC).", "Together these used 8.0 vCPU-hours."]}}